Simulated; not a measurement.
{"material": "I4/mmm Pa(110) on Fd-3m MgAl₂O₄(111)", "family": "metals on semiconductors and insulators", "design": {"substrate": "MgAl2O4", "film": "Pa", "fit": 1}, "method": "One abrupt interface between two stoichiometric slabs in vacuum, at 0 K, with the film strained to the substrate. Indices are on the axes of each space group's standard setting. Each crystal was relaxed beforehand in r²SCAN+rVV10 in VASP. The learned potential PET-MAD ranked its faces and endings, and with D3 chose the arrangement, and but for magnetic metals and some other magnets set the film's thinning and inner displacements and each slab's far face, which DFT holds as they are. r²SCAN+rVV10 in our DFT code (PAW, 480 eV, dipole correction) relaxed up to 6 Å on each side of the interface, and the same atoms of each slab alone, for up to three pairs of endings. The values are those of the pair with the highest work of separation less the cost of its two cuts, which is the potential's less what the bare slabs gain in DFT. Band edges are those of the unstrained bulk crystals in HSE06, plus any spin–orbit shift from r²SCAN in VASP, lined up by the atoms' potentials in each slab's middle, and followed to the interface along any field there.", "check_against_measurements": {"summary": "The barriers were compared with published measurements on 249 pairs, whatever face was measured and with a pair's two barriers related by its measured gap, and were 0.45 eV off for electrons and 0.53 for holes (root mean square), with the largest misses on wide gaps. Their differences between two substrates under one metal beat predicting none, though for electrons only narrowly without the gaps of over 5 eV, but those between two metals on one substrate didn't: they were 0.44 eV off against 0.38, though 70% of those measured at 0.2 eV or more had the right sign. The works were compared with those of 62 pairs, mostly from liquid drops on ceramics or glass and then raised by 28% (the median by which the solid metals' calculated surface energies exceed their liquids' measured surface tensions), and were 0.76 J/m² too high on average, most of all on nitrides, SiC and diamond, and their differences were worse than predicting none (1.04 against 0.54 J/m²). The dipole is unchecked. Where two metals' barriers were calculated to differ by 0.65 eV or more, the measured difference was typically a third of that, so a ranking of metals is the calculation's, and may not hold in real contacts. The 25 electron barriers that were calculated at 0.6 eV or less, with 1.5 eV or more for holes, were 0.5 eV too low on average. About a fifth of the library was added after this comparison: most of its magnets, ordered alloys and semimetals, every crystal of over 24 atoms, and those with Pr, Nd or a noble gas. Eleven electron barriers with those metals, seven of them Cr's, were then 0.77 eV off, or 0.43 without Cr on BN, which was 2.2 eV too low. Three more were stopped unfinished.", "properties": {"electron barrier": {"bar": "missed, with an error in a change of substrate of 0.63 eV, against a bar of 0.40 and 1.31 for predicting no change", "least_change_taken_as_resolved": "0.65 eV"}, "hole barrier": {"bar": "missed, with an error in a change of substrate of 0.80 eV, against a bar of 0.40 and 1.71 for predicting no change", "least_change_taken_as_resolved": "0.8 eV"}}, "failed": {"a barrier's change between two metals on one substrate": "an error of 0.44 eV, against a bar of 0.40 and 0.38 for predicting no change", "work of separation": "an error in a change of 1.04 J/m², against a bar of 0.45 and 0.54 for predicting no change"}}, "known_limit": "Against measurements of liquid metals on crystals with a gap, this method's works of separation did worse than predicting no change. They are those of ideal, clean faces, and can be many times the measured ones, above all on diamond, SiC and nitrides. Our DFT code often warns that a k-mesh, which is shifted off Γ, lacks the crystal's symmetry. For 107 bulk crystals with that warning, the HSE06 gaps were within 0.1 eV of VASP's. Its effect on the slabs is untested.", "warnings": ["Nothing tests how far the two crystals would react in time, or whether this interface could be grown. Other faces, endings or oxygen contents can give very different values."], "caution": "Some of these results are doubtful; see the notes after them.", "substrate": {"formula": "MgAl2O4", "space_group": "Fd-3m", "lattice_lengths_A": [8.062, 8.062, 8.062], "face": "(111)", "cells_in_the_ending": 2, "outer_planes_before_relaxing": "Al, Mg₂ at 0.6 Å, O₈ at 1.3 Å, Al₆ at 2.3 Å", "on_the_relaxed_bare_face": "each element's outermost atom lies at a depth of 0.0 Å for Al, 0.3 Å for Mg and 0.6 Å for O", "hse06_gap_eV": 7.27, "r2scan_rvv10_gap_without_spin_orbit_coupling_eV": 6.22, "spin_orbit_coupling_included": false, "bare_ionisation_energy_eV": 5.28, "bare_electron_affinity_eV": -1.99}, "film": {"formula": "Pa", "space_group": "I4/mmm", "lattice_lengths_A": [3.911, 3.911, 3.18], "face": "(110)", "cells_in_the_ending": 1, "outer_planes_before_relaxing": "Pa, Pa at 2.8 Å", "note": "The lattice lengths are the unstrained crystal's, and the bare levels the strained film's.", "bare_work_function_eV": 3.61}, "fit": "6 cells of Pa(110) on 2 of MgAl₂O₄(111), with [1-13] along [1-10], in 56.3 Å² and 142 atoms; the film is strained by +3.5% and +3.1% in the plane and −3.1% along its normal", "values": {"electron_barrier_eV": 2.1, "hole_barrier_eV": 5.17, "work_of_separation_J_per_m2": 2.33, "shortest_distance_across_A": 2.34, "interface_dipole_eV": 3.5}, "standard_errors": {"electron_barrier_eV": 0.3, "hole_barrier_eV": 0.3, "interface_dipole_eV": 0.3}, "definitions": {"electron_barrier_eV": "The substrate's conduction edge less the Fermi level.", "hole_barrier_eV": "The Fermi level less the substrate's valence edge.", "work_of_separation_J_per_m2": "The energy to part the interface into two relaxed slabs, with the film still strained.", "shortest_distance_across_A": "The shortest distance between an atom of the substrate and one of the film.", "interface_dipole_eV": "How far joining raises the film's levels against the substrate's, from where a common vacuum level puts them.", "standard_errors": "Rough allowances for tied endings, a field in a slab, charge in r²SCAN's bands or a semimetal's gap on the k-mesh. They aren't statistical, and leave out the method's own error."}, "search": ["the learned potential PET-MAD, with D3's dispersion, relaxed 32 placings, and has a work of separation of 3.07 J/m² for this one", "MgAl₂O₄(111) is made neutral by a partly filled outer plane, and ends, before relaxing and in 2 cells of its face, in Al, Mg₂ at 0.6 Å, O₈ at 1.3 Å, Al₆ at 2.3 Å"], "other_endings": [], "bonding": "shortest distance across 2.34 Å (Pa–O, the film's atom first); contacts within 1.17 times their covalent radii and 0.7 Å of both atoms' shortest: Pa–O 8.9 per nm² at 2.34–2.41 Å, Pa–Al 3.6 per nm² at 2.88–3.32 Å, Pa–Mg 3.6 per nm² at 3.09–3.12 Å", "structure": {"cell_A": [[-2.85, 4.937, 0.0], [-8.551, -4.937, 0.0], [0.0, 0.0, 44.8]], "symbols": "Al Mg Mg O O O O O O O O Al Al Al Al Al Al O O O O O O O O Mg Mg Al Al Mg Mg O O O O O O O O Al Al Al Al Al Al O O O O O O O O Mg Mg Al Al Mg Mg O O O O O O O O Al Al Al Al Al Al O O O O O O O O Mg Mg Al Al Mg Mg O O O O O O O O Al Al Al Al Al Al O O O O O O O O Mg Mg Al Pa Pa Pa Pa Pa Pa Pa Pa Pa Pa Pa Pa Pa Pa Pa Pa Pa Pa Pa Pa Pa Pa Pa Pa Pa Pa Pa Pa Pa Pa", "substrate_atoms": 112, "positions_from_the_learned_potential_A": [[-5.71, 3.28, 6.97], [-8.65, 1.59, 7.35], [-2.75, 1.71, 7.43], [-7.18, -2.41, 8.05], [-4.18, -2.41, 7.77], [-8.53, -0.07, 8.06], [-4.41, 2.51, 7.76], [-9.87, -2.41, 8.1], [-2.88, -0.14, 7.75], [-2.87, 4.93, 8.08], [-5.69, 0.01, 8.09], [-4.37, -0.79, 9.06], [-4.16, 4.18, 9.09], [-5.72, 1.55, 9.06], [-9.93, -0.8, 8.95], [-7.17, -0.85, 8.92], [-8.51, -3.26, 8.95], [-2.85, -1.64, 9.85], [-8.52, -1.63, 10.03], [-6.94, 0.78, 10.19], [-7.32, -4.22, 10.18], [-5.65, -1.46, 10.19], [-1.31, 0.7, 10.19], [-4.38, 0.76, 10.13], [-2.9, 3.45, 10.19], [-8.59, 1.62, 10.76], [-2.81, 1.67, 10.81], [-8.54, -4.93, 11.36], [-5.72, -0.01, 11.38], [-5.7, 3.29, 11.88], [-8.55, -1.65, 11.92], [-4.43, -0.73, 12.6], [-1.27, -0.73, 12.6], [-5.7, 1.47, 12.6], [-10.13, -0.73, 12.6], [-6.97, -0.73, 12.6], [-8.55, -3.47, 12.6], [-5.7, -3.29, 12.73], [-2.85, 1.65, 12.73], [-1.43, 0.82, 13.71], [-7.13, -4.11, 13.71], [-2.85, 3.29, 13.71], [-7.13, 0.82, 13.71], [-4.28, 0.82, 13.71], [-5.7, -1.65, 13.71], [-0.0, -0.0, 14.68], [-5.7, -0.0, 14.68], [-4.12, 2.38, 14.81], [-4.43, -2.56, 14.81], [-2.85, 0.18, 14.81], [-6.97, -2.56, 14.81], [-1.58, 2.38, 14.81], [-8.55, 0.18, 14.81], [-2.85, -1.65, 15.45], [-8.55, -1.65, 15.45], [-5.7, -3.29, 16.03], [-2.85, 1.65, 16.03], [-0.0, -0.0, 16.61], [-5.7, -0.0, 16.61], [-1.58, 0.91, 17.26], [-6.97, -4.03, 17.26], [-2.85, 3.11, 17.26], [-7.28, 0.91, 17.26], [-4.12, 0.91, 17.26], [-5.7, -1.82, 17.26], [-2.85, -1.65, 17.38], [-8.55, -1.65, 17.38], [-7.13, -2.47, 18.36], [-4.28, -2.47, 18.36], [-8.55, 0.0, 18.36], [-4.28, 2.47, 18.36], [-1.43, 2.47, 18.36], [-2.85, -0.0, 18.36], [-5.7, -3.29, 19.34], [-2.85, 1.65, 19.34], [-9.82, -0.91, 19.46], [-1.58, -0.91, 19.46], [-8.55, -3.11, 19.46], [-4.12, -0.91, 19.46], [-7.28, -0.91, 19.46], [-5.7, 1.82, 19.46], [-11.4, 0.0, 20.08], [-5.7, -0.0, 20.04], [-5.69, 3.29, 20.66], [-8.56, -1.64, 20.67], [-5.71, -3.3, 21.26], [-2.84, 1.64, 21.27], [-7.3, -2.38, 21.91], [-6.95, 2.55, 21.89], [-8.56, -0.19, 21.92], [-4.42, 2.57, 21.92], [-9.82, -2.36, 21.93], [-2.84, -0.2, 21.91], [-8.55, -4.93, 22.03], [-5.69, -0.01, 21.98], [-4.27, -0.84, 22.94], [-1.41, -0.81, 23.03], [-5.69, 1.63, 22.95], [-10.0, -0.8, 23.04], [-7.13, -0.83, 22.95], [-8.56, -3.3, 23.0], [-5.72, 3.26, 24.07], [-8.55, -1.64, 24.06], [-6.96, 0.72, 24.01], [-7.26, -4.16, 24.08], [-5.69, -1.5, 24.01], [-1.32, 0.77, 24.06], [-4.41, 0.72, 24.03], [-2.86, 3.48, 24.11], [-8.51, 1.61, 24.8], [-2.89, 1.68, 24.76], [-5.66, -0.03, 25.19], [-8.54, -0.35, 37.83], [-9.96, 0.44, 35.22], [-8.52, -0.39, 32.6], [-9.86, 0.1, 29.33], [-8.65, -4.75, 26.01], [-2.84, 2.94, 37.83], [-4.26, 3.73, 35.22], [-2.82, 2.9, 32.6], [-3.95, 3.66, 29.66], [-3.0, -1.66, 26.48], [-8.54, -3.64, 37.83], [-1.41, 2.09, 35.22], [-8.52, -3.68, 32.6], [-9.44, -3.09, 29.78], [-3.08, 1.79, 27.8], [-5.69, 1.29, 37.83], [-7.11, 2.09, 35.22], [-5.67, 1.25, 32.6], [-6.89, 2.14, 30.11], [-6.2, -2.0, 27.59], [-2.84, -0.35, 37.83], [-4.26, 0.44, 35.22], [-2.82, -0.39, 32.6], [-4.08, 0.16, 29.83], [-6.82, 0.96, 27.64], [-5.69, -2.0, 37.83], [-7.11, -1.21, 35.22], [-5.67, -2.04, 32.6], [-7.12, -1.26, 30.17], [-8.65, -1.9, 26.42]], "relaxed_positions_A": [[-5.71, 3.28, 6.97], [-8.65, 1.59, 7.35], [-2.75, 1.71, 7.43], [-7.18, -2.41, 8.05], [-4.18, -2.41, 7.77], [-8.53, -0.07, 8.06], [-4.41, 2.51, 7.76], [-9.87, -2.41, 8.1], [-2.88, -0.14, 7.75], [-2.87, 4.93, 8.08], [-5.69, 0.01, 8.09], [-4.37, -0.79, 9.06], [-4.16, 4.18, 9.09], [-5.72, 1.55, 9.06], [-9.93, -0.8, 8.95], [-7.17, -0.85, 8.92], [-8.51, -3.26, 8.95], [-2.85, -1.64, 9.85], [-8.52, -1.63, 10.03], [-6.94, 0.78, 10.19], [-7.32, -4.22, 10.18], [-5.65, -1.46, 10.19], [-1.31, 0.7, 10.19], [-4.38, 0.76, 10.13], [-2.9, 3.45, 10.19], [-8.59, 1.62, 10.76], [-2.81, 1.67, 10.81], [-8.54, -4.93, 11.36], [-5.72, -0.01, 11.38], [-5.7, 3.29, 11.88], [-8.55, -1.65, 11.92], [-4.43, -0.73, 12.6], [-1.27, -0.73, 12.6], [-5.7, 1.47, 12.6], [-10.13, -0.73, 12.6], [-6.97, -0.73, 12.6], [-8.55, -3.47, 12.6], [-5.7, -3.29, 12.73], [-2.85, 1.65, 12.73], [-1.43, 0.82, 13.71], [-7.13, -4.11, 13.71], [-2.85, 3.29, 13.71], [-7.13, 0.82, 13.71], [-4.28, 0.82, 13.71], [-5.7, -1.65, 13.71], [0.0, 0.0, 14.68], [-5.7, 0.0, 14.68], [-4.12, 2.38, 14.81], [-4.43, -2.56, 14.81], [-2.85, 0.18, 14.81], [-6.97, -2.56, 14.81], [-1.58, 2.38, 14.81], [-8.55, 0.18, 14.81], [-2.85, -1.65, 15.45], [-8.55, -1.65, 15.45], [-5.7, -3.29, 16.03], [-2.85, 1.65, 16.03], [0.0, 0.0, 16.61], [-5.7, 0.0, 16.61], [-1.58, 0.91, 17.26], [-6.97, -4.03, 17.26], [-2.85, 3.11, 17.26], [-7.28, 0.91, 17.26], [-4.12, 0.91, 17.26], [-5.7, -1.82, 17.26], [-2.85, -1.65, 17.38], [-8.55, -1.65, 17.38], [-7.13, -2.47, 18.36], [-4.28, -2.47, 18.36], [-8.55, 0.0, 18.36], [-4.28, 2.47, 18.36], [-1.43, 2.47, 18.36], [-2.85, 0.0, 18.36], [-5.7, -3.29, 19.34], [-2.85, 1.65, 19.34], [-9.82, -0.91, 19.46], [-1.58, -0.91, 19.46], [-8.55, -3.11, 19.46], [-4.12, -0.91, 19.46], [-7.28, -0.91, 19.46], [-5.7, 1.82, 19.46], [-11.4, 0.0, 20.09], [-5.7, -0.0, 20.05], [-5.69, 3.29, 20.66], [-8.57, -1.65, 20.67], [-5.71, -3.3, 21.26], [-2.84, 1.65, 21.27], [-7.3, -2.38, 21.93], [-6.96, 2.55, 21.9], [-8.57, -0.19, 21.93], [-4.42, 2.57, 21.94], [-9.83, -2.37, 21.95], [-2.84, -0.19, 21.92], [-8.55, -4.93, 22.04], [-5.69, -0.01, 21.98], [-4.27, -0.84, 22.94], [-1.42, -0.81, 23.02], [-5.7, 1.64, 22.95], [-10.0, -0.81, 23.03], [-7.14, -0.84, 22.96], [-8.56, -3.29, 23.02], [-5.7, 3.29, 24.1], [-8.57, -1.65, 24.1], [-6.98, 0.72, 24.01], [-7.27, -4.18, 24.11], [-5.69, -1.5, 24.02], [-1.31, 0.77, 24.09], [-4.41, 0.72, 24.03], [-2.87, 3.49, 24.12], [-8.52, 1.62, 24.8], [-2.9, 1.67, 24.79], [-5.7, -0.02, 25.16], [-8.38, -0.43, 37.9], [-9.8, 0.36, 35.3], [-8.36, -0.47, 32.67], [-9.77, 0.21, 29.47], [-8.63, -4.83, 25.96], [-2.68, 2.86, 37.9], [-4.1, 3.66, 35.3], [-2.66, 2.82, 32.67], [-3.99, 3.72, 29.74], [-2.98, -1.63, 26.49], [-8.38, -3.72, 37.9], [-1.25, 2.01, 35.3], [-8.36, -3.76, 32.67], [-9.53, -2.97, 29.88], [-3.02, 1.9, 27.87], [-5.53, 1.22, 37.9], [-6.95, 2.01, 35.3], [-5.51, 1.18, 32.67], [-6.91, 2.12, 30.15], [-6.14, -2.16, 27.66], [-2.68, -0.43, 37.9], [-4.1, 0.36, 35.3], [-2.66, -0.47, 32.67], [-4.05, 0.21, 29.93], [-6.54, 0.93, 27.74], [-5.53, -2.07, 37.9], [-6.95, -1.28, 35.3], [-5.51, -2.11, 32.67], [-7.07, -1.28, 30.11], [-8.59, -1.81, 26.49]], "largest_force_eV_per_A": 0.418}, "notes_on_the_results": {"warnings": ["The slab of MgAl₂O₄ carries a field, by which its levels are put 1.97 eV lower at the interface than in its middle. The values are less sure for that.", "Alone, the slab of MgAl₂O₄ has states deep in its gap, as a face that isn't fully reconstructed does. Its bare levels, the dipole and the work may therefore be far from a real surface's, and so may the line-up where the crystals hardly bond.", "The joined cell has rearranged, moving an atom of Pa in Pa by 1.7 Å, and another search could end elsewhere.", "Relaxation hadn't settled in the joined cell (0.42 eV/Å)."]}, "run_times": ["structure search with the learned potential PET-MAD and D3 (142 atoms): 689 s on 16 vCPUs (AMD EPYC).", "r²SCAN+rVV10 potentials and edges of a bulk crystal in our DFT code (14 atoms): 4 s on 16 vCPUs (AMD EPYC).", "HSE06 band edges of a bulk crystal in our DFT code (14 atoms): 11 s on 16 vCPUs (Intel Xeon).", "r²SCAN+rVV10 relaxation of a slab in our DFT code, 4 runs (30 to 142 atoms): 1,120 to 5,390 s each on 16 vCPUs (AMD EPYC, Intel Xeon).", "r²SCAN+rVV10 single point of a slab in our DFT code, 2 runs (30 to 142 atoms): 151 to 11,238 s each on 16 vCPUs (AMD EPYC, Intel Xeon).", "r²SCAN+rVV10 relaxation of a slab in our DFT code (112 atoms): 243 s on 16 vCPUs (AMD EPYC).", "r²SCAN+rVV10 single point of a slab in our DFT code (112 atoms): 117 s on 16 vCPUs (AMD EPYC)."]}